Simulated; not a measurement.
{"series": "Ordered monolayers: R = octyl; Ge(111), with one H on each top Ge atom; 3.61 molecules per nm²", "what_changes": "the head", "about": "These values are gathered from the members' own records, and the series may have further members that aren't given here. A pair of members is compared in the methods that have both. The methods disagree on it if two put it in opposite orders, each by more than any stated margin, and it's otherwise too close to tell if one is within that margin. Signs are counted likewise. A percentage is null where the mean size is within the margin. Agreement between methods doesn't show that they're right.", "quantities": [{"quantity": "the energy of the equation, per molecule, in eV", "methods_and_checks": ["Plane-wave PAW DFT in VASP 6.6.1, at 0 K with no vibrations. rev-vdW-DF2 relaxed the structures, and r²SCAN+rVV10, optB88-vdW and BEEF-vdW are single points on those. These calculations missed our marks against measured monolayers, as their changes of work function are off by 69 to 87%, mostly too negative, and their energies are unchecked. A second, harder search of 55 random layers found a packing over 0.1 eV lower for 3 of them, by up to 0.3 eV (16%). It moved their changes of work function, which depend strongly on the packing, by about 0.14 eV (12%) on average, and by up to 1.6 eV."], "members": [{"member": "Ge–H* + R–CH=CH₂ → Ge–CH₂CH₂R*", "rev-vdW-DF2": -1.92, "r²SCAN+rVV10": -2.04, "optB88-vdW": -2.22, "BEEF-vdW": -1.58}, {"member": "Ge–H* + R–C≡CH → Ge–CH=CHR*", "rev-vdW-DF2": -2.49, "r²SCAN+rVV10": -2.6, "optB88-vdW": -2.77, "BEEF-vdW": -2.24}], "agreement": {"margin": 0.1, "all methods": {"on_each_member's_sign": {"agree": 2, "disagree": 0}, "on_each_pair's_order": {"agree": 1, "disagree": 0}}, "r²SCAN+rVV10 against rev-vdW-DF2": {"on_each_member's_sign": {"agree": 2, "disagree": 0}, "on_each_pair's_order": {"agree": 1, "disagree": 0}, "mean_difference": -0.115, "mean_absolute_difference_as_percent_of_the_mean_size": 5.2, "mean_absolute_difference_in_changes_between_members_as_percent_of_their_mean_size": 1.8}, "optB88-vdW against rev-vdW-DF2": {"on_each_member's_sign": {"agree": 2, "disagree": 0}, "on_each_pair's_order": {"agree": 1, "disagree": 0}, "mean_difference": -0.29, "mean_absolute_difference_as_percent_of_the_mean_size": 13.2, "mean_absolute_difference_in_changes_between_members_as_percent_of_their_mean_size": 3.5}, "BEEF-vdW against rev-vdW-DF2": {"on_each_member's_sign": {"agree": 2, "disagree": 0}, "on_each_pair's_order": {"agree": 1, "disagree": 0}, "mean_difference": 0.295, "mean_absolute_difference_as_percent_of_the_mean_size": 13.4, "mean_absolute_difference_in_changes_between_members_as_percent_of_their_mean_size": 15.8}}}, {"quantity": "the change of work function, in eV", "methods_and_checks": ["Plane-wave PAW DFT in VASP 6.6.1, at 0 K with no vibrations. rev-vdW-DF2 relaxed the structures, and r²SCAN+rVV10, optB88-vdW and BEEF-vdW are single points on those. These calculations missed our marks against measured monolayers, as their changes of work function are off by 69 to 87%, mostly too negative, and their energies are unchecked. A second, harder search of 55 random layers found a packing over 0.1 eV lower for 3 of them, by up to 0.3 eV (16%). It moved their changes of work function, which depend strongly on the packing, by about 0.14 eV (12%) on average, and by up to 1.6 eV."], "members": [{"member": "Ge–H* + R–CH=CH₂ → Ge–CH₂CH₂R*", "rev-vdW-DF2": -0.71, "r²SCAN+rVV10": -0.71, "optB88-vdW": -0.72, "BEEF-vdW": -0.72}, {"member": "Ge–H* + R–C≡CH → Ge–CH=CHR*", "rev-vdW-DF2": -0.87, "r²SCAN+rVV10": -0.88, "optB88-vdW": -0.88, "BEEF-vdW": -0.88}], "agreement": {"margin": 0.3, "all methods": {"on_each_member's_sign": {"agree": 2, "disagree": 0}, "on_each_pair's_order": {"agree": 0, "disagree": 0, "too_close_to_tell": 1}}, "r²SCAN+rVV10 against rev-vdW-DF2": {"on_each_member's_sign": {"agree": 2, "disagree": 0}, "on_each_pair's_order": {"agree": 0, "disagree": 0, "too_close_to_tell": 1}, "mean_difference": -0.005, "mean_absolute_difference_as_percent_of_the_mean_size": 0.6, "mean_absolute_difference_in_changes_between_members_as_percent_of_their_mean_size": null}, "optB88-vdW against rev-vdW-DF2": {"on_each_member's_sign": {"agree": 2, "disagree": 0}, "on_each_pair's_order": {"agree": 0, "disagree": 0, "too_close_to_tell": 1}, "mean_difference": -0.01, "mean_absolute_difference_as_percent_of_the_mean_size": 1.3, "mean_absolute_difference_in_changes_between_members_as_percent_of_their_mean_size": null}, "BEEF-vdW against rev-vdW-DF2": {"on_each_member's_sign": {"agree": 2, "disagree": 0}, "on_each_pair's_order": {"agree": 0, "disagree": 0, "too_close_to_tell": 1}, "mean_difference": -0.01, "mean_absolute_difference_as_percent_of_the_mean_size": 1.3, "mean_absolute_difference_in_changes_between_members_as_percent_of_their_mean_size": null}}}]}